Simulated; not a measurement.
{"formula": "Cu11Ga", "space_group": "Cmmm", "property": "Bader charges", "method": {"name": "r²SCAN, with Bader's analysis of the density", "program": "our DFT code", "known_error": "In our tests on over 100 crystals, our DFT code's and VASP's mean charges of an element differed by 0.01 e in the median, and by about 0.3 e at most, in perchlorates, where our DFT code's match a calculation with all the electrons."}, "notes": ["A Bader charge is not an oxidation state: in a salt it's usually smaller, and in an alloy it also counts how the atoms share the space.", "Our own script averages the atoms' charges, and gives any maximum of the density on a bond between two like atoms of a non-metal or metalloid to those atoms.", "Electrons between the atoms, as in an electride, count as an atom's unless the density has a maximum there."], "structure": {"cell": {"a": 3.615, "b": 10.785, "c": 7.19}, "sites": [["Cu", "2a", 0, 0, 0], ["Cu", "4i", 0, 0.3333, 0], ["Cu", "4j", 0, 0.3322, 0.5], ["Cu", "4l", 0, 0.5, 0.2459], ["Cu", "8n", 0, 0.1677, 0.2474], ["Ga", "2d", 0, 0, 0.5]], "relaxed_in": "r²SCAN", "starting_structure": "a guess, made by putting other elements into another crystal's structure, and relaxing or resizing it with learned potentials"}, "values": {"mean_charges_e": {"Cu": -0.02, "Ga": 0.27}, "mean_basin_volumes_Å3": {"Cu": 11.6, "Ga": 12.5}}, "ground_state": {"method": "r²SCAN", "program": "our DFT code", "energy_above_hull_meV_per_atom": 4, "magnetic_order": "none"}, "run_times": {"this_property": ["Our DFT code, r²SCAN single point with Bader charges (12 atoms, 750 k-points): 22 s on 16 vCPUs (AMD EPYC)."]}}